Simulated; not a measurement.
{"material": "Pnma SrH₂(100) on C2/m As₂Te₃(001)", "family": "junctions of semiconductors and insulators", "design": {"substrate": "As2Te3", "film": "SrH2", "fit": 1}, "method": "One abrupt interface between two stoichiometric slabs in vacuum, at 0 K, with the film strained to the substrate. Indices are on the axes of each space group's standard setting. Each crystal was relaxed beforehand in r²SCAN+rVV10 in VASP. The learned potential PET-MAD ranked its faces and endings, and with D3 chose the arrangement, and but for magnetic metals and some other magnets set the film's thinning and inner displacements and each slab's far face, which DFT holds as they are. r²SCAN+rVV10 in our DFT code (PAW, 480 eV, dipole correction) relaxed up to 6 Å on each side of the interface, and the same atoms of each slab alone, for up to three pairs of endings. The values are those of the pair with the highest work of separation less the cost of its two cuts, which is the potential's less what the bare slabs gain in DFT. Band edges are those of the unstrained bulk crystals in HSE06, plus any spin–orbit shift from r²SCAN in VASP, lined up by the atoms' potentials in each slab's middle, and followed to the interface along any field there.", "check_against_measurements": {"summary": "The valence offsets were compared with published measurements on 103 pairs, whatever face was measured, and the conduction offsets on 40, many of them derived from measured gaps. They were 0.91 and 0.93 eV off (root mean square). Half of the valence offsets were within 0.38 eV, but 19 missed by over 1 eV, and the worst by 3.9 eV. Sorted afterwards, those with a face that is said to be made neutral by a partly filled plane, or with a warning of a field, did no better than predicting no change, and those with a gap of over 6 eV were about 1.2 eV off. The work and the dipole are unchecked. About a fifth of the library was added after this comparison: most of its magnets, ordered alloys and semimetals, every crystal of over 24 atoms, and those with Pr, Nd or a noble gas.", "properties": {"valence offset": {"bar": "missed, with a mean error in a change of 0.92 eV, against a bar of 0.35 and 1.76 for predicting no change", "least_change_taken_as_resolved": "0.95 eV"}, "conduction offset": {"bar": "missed, with a mean error in a change of 0.70 eV, against a bar of 0.35 and 1.42 for predicting no change", "least_change_taken_as_resolved": "0.95 eV"}}}, "known_limit": "Our DFT code often warns that a k-mesh, which is shifted off Γ, lacks the crystal's symmetry. For 107 bulk crystals with that warning, the HSE06 gaps were within 0.1 eV of VASP's. Its effect on the slabs is untested.", "warnings": ["Spin–orbit coupling may close or invert As₂Te₃'s gap, which these edges don't allow for, so they may be out by a few tenths of an eV.", "Nothing tests how far the two crystals would react in time, or whether this interface could be grown. Other faces, endings or oxygen contents can give very different values."], "substrate": {"formula": "As2Te3", "space_group": "C2/m", "lattice_lengths_A": [14.653, 4.022, 10.022], "face": "(001)", "cells_in_the_ending": 1, "outer_planes_before_relaxing": "As, Te at 1.0 Å, Te at 1.5 Å, As at 3.0 Å", "on_the_relaxed_bare_face": "each element's outermost atom lies at a depth of 0.0 Å for As and 0.8 Å for Te", "hse06_gap_eV": 0.67, "r2scan_rvv10_gap_without_spin_orbit_coupling_eV": 0.57, "spin_orbit_coupling_included": true, "bare_ionisation_energy_eV": 4.89, "bare_electron_affinity_eV": 4.22}, "film": {"formula": "SrH2", "space_group": "Pnma", "lattice_lengths_A": [6.319, 3.831, 7.287], "face": "(100)", "cells_in_the_ending": 1, "outer_planes_before_relaxing": "H, H at 0.8 Å, Sr₂ at 1.4 Å, H at 2.1 Å", "on_the_relaxed_bare_face": "each element's outermost atom lies at a depth of 0.0 Å for H and 0.9 Å for Sr", "note": "The lattice lengths are the unstrained crystal's, and the bare levels the strained film's.", "hse06_gap_eV": 4.21, "r2scan_rvv10_gap_without_spin_orbit_coupling_eV": 3.66, "spin_orbit_coupling_included": true, "bare_ionisation_energy_eV": 5.74, "bare_electron_affinity_eV": 1.53}, "fit": "2 cells of SrH₂(100) on 2 of As₂Te₃(001), with [010] along [010], in 58.9 Å² and 132 atoms; the film is strained by +5.0% and +0.5% in the plane and −1.0% along its normal", "values": {"valence_offset_eV": -1.76, "conduction_offset_eV": 1.78, "work_of_separation_J_per_m2": 0.71, "shortest_distance_across_A": 1.61, "interface_dipole_eV": -0.91, "alignment": "straddling (type I), with the lower conduction edge in As₂Te₃ and the higher valence edge in As₂Te₃"}, "standard_errors": {}, "definitions": {"valence_offset_eV": "The film's valence edge less the substrate's.", "conduction_offset_eV": "The film's conduction edge less the substrate's.", "work_of_separation_J_per_m2": "The energy to part the interface into two relaxed slabs, with the film still strained.", "shortest_distance_across_A": "The shortest distance between an atom of the substrate and one of the film.", "interface_dipole_eV": "How far joining raises the film's levels against the substrate's, from where a common vacuum level puts them."}, "search": ["the learned potential PET-MAD, with D3's dispersion, relaxed 32 placings, and has a work of separation of 0.76 J/m² for this one", "As₂Te₃ ends, before relaxing and in one cell of its face, in As, Te at 1.0 Å, Te at 1.5 Å, As at 3.0 Å", "SrH₂ ends, before relaxing and in one cell of its face, in H, H at 0.8 Å, Sr₂ at 1.4 Å, H at 2.1 Å"], "other_endings": [], "bonding": "shortest distance across 1.61 Å (H–As, the film's atom first); contacts within 1.17 times their covalent radii and 0.7 Å of both atoms' shortest: H–As 3.4 per nm² at 1.61 Å, Sr–Te 3.4 per nm² at 3.38–3.39 Å", "structure": {"cell_A": [[4.022, 0.0, 0.0], [0.0, 14.653, 0.0], [0.0, 0.0, 60.48]], "symbols": "As Te Te As Te Te As Te Te As As Te Te As Te Te As Te Te As As Te Te As Te Te As Te Te As As Te Te As Te Te As Te Te As As Te Te As Te Te As Te Te As As Te Te As Te Te As Te Te As H H Sr Sr H H H H Sr Sr H H H H Sr Sr H H H H Sr Sr H H H H Sr Sr H H H H Sr Sr H H H H Sr Sr H H H H Sr Sr H H H H Sr Sr H H H H Sr Sr H H H H Sr Sr H H H H Sr Sr H H", "substrate_atoms": 60, "positions_from_the_learned_potential_A": [[2.03, 6.98, 6.5], [0.0, 2.1, 7.35], [0.01, 5.91, 7.94], [2.01, 1.3, 9.32], [2.01, 3.81, 10.41], [4.02, 0.3, 11.07], [4.02, 2.82, 12.17], [4.02, 5.44, 13.63], [2.01, 1.92, 14.1], [2.01, 4.35, 15.12], [4.02, 0.54, 16.38], [4.02, 2.98, 17.4], [0.0, 6.78, 17.88], [2.01, 2.07, 19.33], [2.01, 4.61, 20.42], [4.02, 1.1, 21.07], [4.02, 3.63, 22.16], [4.02, 6.25, 23.62], [2.01, 2.73, 24.09], [2.01, 5.16, 25.11], [4.02, 1.35, 26.37], [4.02, 3.79, 27.39], [2.01, 0.26, 27.86], [2.01, 2.88, 29.32], [1.97, 5.38, 30.5], [3.95, 1.91, 31.05], [3.92, 4.43, 32.19], [3.92, 7.2, 33.48], [2.02, 3.44, 34.29], [1.44, 5.91, 35.08], [0.01, 14.3, 6.5], [2.01, 9.43, 7.35], [2.02, 13.23, 7.94], [4.02, 8.63, 9.32], [0.0, 11.13, 10.41], [2.01, 7.62, 11.07], [2.01, 10.15, 12.17], [2.01, 12.77, 13.63], [4.02, 9.25, 14.1], [0.0, 11.68, 15.12], [2.01, 7.87, 16.38], [2.01, 10.3, 17.4], [2.01, 14.11, 17.88], [0.0, 9.4, 19.33], [4.02, 11.93, 20.42], [2.01, 8.43, 21.07], [2.01, 10.96, 22.16], [2.01, 13.58, 23.62], [4.02, 10.06, 24.09], [0.0, 12.49, 25.11], [2.01, 8.68, 26.37], [2.01, 11.11, 27.39], [0.0, 7.59, 27.86], [0.0, 10.21, 29.32], [0.04, 12.71, 30.49], [2.08, 9.23, 31.05], [2.1, 11.75, 32.18], [2.1, 14.53, 33.51], [0.0, 10.74, 34.23], [0.54, 13.2, 35.07], [2.95, 2.91, 53.98], [2.95, 7.31, 53.65], [0.94, 1.54, 53.11], [2.95, 5.03, 52.75], [0.94, 3.86, 52.2], [0.94, 6.7, 51.5], [2.94, 2.04, 51.15], [2.94, 4.87, 50.34], [0.93, 3.53, 49.8], [2.94, 7.24, 49.74], [0.93, 1.19, 49.09], [0.93, 5.62, 48.33], [2.94, 3.02, 48.05], [2.94, 7.46, 47.26], [0.94, 1.44, 46.68], [2.94, 5.1, 46.57], [0.93, 3.8, 45.99], [0.93, 6.69, 45.2], [2.94, 1.96, 44.92], [2.94, 4.85, 44.13], [0.93, 3.54, 43.55], [2.94, 7.21, 43.44], [0.93, 1.18, 42.86], [0.93, 5.62, 42.07], [2.94, 3.02, 41.79], [2.95, 7.46, 41.0], [0.92, 1.42, 40.41], [2.86, 5.1, 40.31], [0.84, 3.78, 39.76], [0.86, 6.61, 39.03], [2.81, 2.05, 38.67], [2.76, 4.85, 37.87], [0.67, 3.48, 37.35], [3.2, 7.32, 37.19], [0.72, 1.18, 36.94], [0.17, 5.34, 35.89], [2.95, 10.24, 53.98], [2.95, 14.64, 53.65], [0.94, 8.87, 53.11], [2.95, 12.36, 52.75], [0.94, 11.19, 52.2], [0.94, 14.02, 51.5], [2.94, 9.37, 51.15], [2.94, 12.2, 50.34], [0.93, 10.86, 49.8], [2.94, 14.57, 49.74], [0.93, 8.52, 49.09], [0.93, 12.95, 48.33], [2.94, 10.35, 48.05], [2.94, 0.14, 47.26], [0.94, 8.77, 46.68], [2.94, 12.43, 46.57], [0.93, 11.13, 45.99], [0.93, 14.02, 45.2], [2.94, 9.29, 44.92], [2.94, 12.17, 44.13], [0.93, 10.87, 43.55], [2.94, 14.53, 43.44], [0.93, 8.51, 42.86], [0.93, 12.95, 42.07], [2.94, 10.35, 41.79], [2.95, 0.14, 41.0], [0.96, 8.75, 40.42], [3.02, 12.43, 40.33], [1.02, 11.11, 39.79], [1.01, 13.91, 39.01], [3.11, 9.4, 38.68], [3.11, 12.17, 37.89], [1.15, 10.84, 37.39], [2.73, 14.61, 37.17], [1.18, 8.54, 36.95], [1.82, 12.61, 35.85]], "relaxed_positions_A": [[2.03, 6.98, 6.5], [0.0, 2.1, 7.35], [0.01, 5.91, 7.94], [2.01, 1.3, 9.32], [2.01, 3.81, 10.41], [4.02, 0.3, 11.07], [4.02, 2.82, 12.17], [4.02, 5.44, 13.63], [2.01, 1.92, 14.1], [2.01, 4.35, 15.12], [4.02, 0.54, 16.38], [4.02, 2.98, 17.4], [0.0, 6.78, 17.88], [2.01, 2.07, 19.33], [2.01, 4.61, 20.42], [4.02, 1.1, 21.07], [4.02, 3.63, 22.16], [4.02, 6.25, 23.62], [2.01, 2.73, 24.09], [2.01, 5.16, 25.11], [4.02, 1.35, 26.37], [4.02, 3.79, 27.39], [2.01, 0.26, 27.86], [2.01, 2.88, 29.32], [1.94, 5.39, 30.46], [3.97, 1.93, 31.06], [3.88, 4.45, 32.16], [3.87, 7.17, 33.48], [1.9, 3.43, 34.2], [1.37, 5.88, 35.08], [0.01, 14.3, 6.5], [2.01, 9.43, 7.35], [2.02, 13.23, 7.94], [4.02, 8.63, 9.32], [0.0, 11.13, 10.41], [2.01, 7.62, 11.07], [2.01, 10.15, 12.17], [2.01, 12.77, 13.63], [4.02, 9.25, 14.1], [0.0, 11.68, 15.12], [2.01, 7.87, 16.38], [2.01, 10.3, 17.4], [2.01, 14.11, 17.88], [0.0, 9.4, 19.33], [4.02, 11.93, 20.42], [2.01, 8.43, 21.07], [2.01, 10.96, 22.16], [2.01, 13.58, 23.62], [4.02, 10.06, 24.09], [0.0, 12.49, 25.11], [2.01, 8.68, 26.37], [2.01, 11.11, 27.39], [0.0, 7.59, 27.86], [0.0, 10.21, 29.32], [0.06, 12.71, 30.46], [2.06, 9.25, 31.06], [2.14, 11.78, 32.17], [2.12, 14.5, 33.49], [0.09, 10.74, 34.17], [0.59, 13.18, 35.08], [2.97, 2.92, 53.98], [2.96, 7.32, 53.65], [0.96, 1.55, 53.12], [2.96, 5.04, 52.75], [0.95, 3.87, 52.21], [0.95, 6.7, 51.51], [2.95, 2.05, 51.16], [2.96, 4.88, 50.35], [0.95, 3.54, 49.8], [2.96, 7.25, 49.74], [0.95, 1.2, 49.1], [0.95, 5.63, 48.34], [2.96, 3.03, 48.05], [2.96, 7.47, 47.27], [0.95, 1.45, 46.69], [2.96, 5.11, 46.57], [0.95, 3.81, 45.99], [0.95, 6.7, 45.21], [2.96, 1.97, 44.92], [2.96, 4.85, 44.14], [0.94, 3.55, 43.56], [2.96, 7.21, 43.45], [0.95, 1.19, 42.87], [0.95, 5.63, 42.08], [2.96, 3.03, 41.8], [2.96, 7.45, 41.0], [0.93, 1.42, 40.42], [2.89, 5.09, 40.32], [0.88, 3.78, 39.79], [0.91, 6.59, 39.01], [2.85, 2.06, 38.69], [2.85, 4.86, 37.88], [0.78, 3.51, 37.39], [3.16, 7.3, 37.2], [0.77, 1.2, 36.98], [0.08, 5.27, 35.82], [2.97, 10.24, 53.98], [2.96, 14.64, 53.65], [0.96, 8.88, 53.12], [2.96, 12.36, 52.75], [0.95, 11.2, 52.21], [0.95, 14.03, 51.51], [2.95, 9.38, 51.16], [2.96, 12.2, 50.35], [0.95, 10.87, 49.8], [2.96, 14.58, 49.74], [0.95, 8.52, 49.1], [0.95, 12.95, 48.34], [2.96, 10.36, 48.05], [2.96, 0.14, 47.27], [0.95, 8.78, 46.69], [2.96, 12.44, 46.57], [0.95, 11.13, 45.99], [0.95, 14.02, 45.21], [2.96, 9.29, 44.92], [2.96, 12.18, 44.14], [0.94, 10.88, 43.56], [2.96, 14.54, 43.45], [0.95, 8.52, 42.87], [0.95, 12.95, 42.08], [2.96, 10.36, 41.8], [2.95, 0.13, 41.0], [0.97, 8.75, 40.42], [3.02, 12.42, 40.33], [1.01, 11.1, 39.81], [0.98, 13.91, 39.0], [3.07, 9.4, 38.7], [3.07, 12.19, 37.89], [1.1, 10.85, 37.4], [2.78, 14.61, 37.19], [1.15, 8.54, 37.0], [1.89, 12.57, 35.81]], "largest_force_eV_per_A": 0.078}, "run_times": ["structure search with the learned potential PET-MAD and D3 (132 atoms): 185 s on 16 vCPUs (Intel Xeon).", "r²SCAN+rVV10 potentials and edges of a bulk crystal in our DFT code, 2 runs (10 to 12 atoms): 6 s each on 16 vCPUs (AMD EPYC, Intel Xeon).", "HSE06 band edges of a bulk crystal in our DFT code, 2 runs (10 to 12 atoms): 5 to 19 s each on 16 vCPUs (AMD EPYC).", "r²SCAN+rVV10 relaxation of a slab in our DFT code, 3 runs (60 to 132 atoms): 101 to 674 s each on 16 vCPUs (AMD EPYC, Intel Xeon).", "r²SCAN+rVV10 single point of a slab in our DFT code, 3 runs (60 to 132 atoms): 44 to 252 s each on 16 vCPUs (AMD EPYC, Intel Xeon)."]}